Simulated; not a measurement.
{"title": "Ordered monolayers of R–NH₂ (R = octyl) on bare β-Mo₂N(001)", "method": "Plane-wave PAW DFT in VASP 6.6.1, at 0 K with no vibrations. rev-vdW-DF2 relaxed the structures, and r²SCAN+rVV10, optB88-vdW and BEEF-vdW are single points on those. The three vdW-DFs use VASP's recommended PAW datasets at 500 eV, and r²SCAN+rVV10 harder ones at 600 eV. The single points have real-space projectors, a dipole correction and on a metal a finer mesh of k-points than the relaxations. Smearing is Gaussian, of 0.15 eV on a metal and otherwise 0.03, and energies are extrapolated to none. At each density, rigid molecules with extended chains were packed from random starts, the learned potential PET-MAD-S with D3 relaxed and varied the best of those, and DFT relaxed the lowest few. The free molecule is the lowest of up to four conformers, with its chain extended.", "known_errors": "This kind of calculation missed our marks against measured monolayers, each of which was compared at its measured density, or else at the one with the lowest energy per molecule. For 33 layers the change of work function was off by 0.5 to 0.6 eV (69 to 87%, by the functional), mostly too negative, which is about as poor as guessing one value. Only 8 of those were measured from a clean face, and there rev-vdW-DF2 was off by 0.4 eV (56%). The tilts of 22 were off by 23° (109%), mostly too large. The thicknesses of 13 were off by 18%, and the densities of 18 by 19%, both mostly too small. The energies are unchecked. A second, harder search of 55 random layers found a packing over 0.1 eV lower for 3 of them, by up to 0.3 eV (16%). It moved their changes of work function, which depend strongly on the packing, by about 0.14 eV (12%) on average, and by up to 1.6 eV. Finer k-points moved 16 layers' energies by at most 0.02 eV (0.3% on average). The layer is a perfect crystal with at most three molecules in its cell, on a flat face. So small a cell can space the heads unevenly, which overstates a layer's crowding. A real layer has disordered chains, domains and pinholes, and may rebuild the face, as thiolates do on Cu, Ag and Au by binding adatoms. The search started from the stated form of the head, with acidic protons free to move, so another form may be lower. No barrier to forming the layer, or to its falling apart, was calculated. The energies leave out the entropy that a gas loses on binding, and any solvent, so they don't by themselves say which density forms. ", "face": {"name": "bare β-Mo₂N(001)", "made": "The slab was cut from the bulk crystal, with 4 atomic layers. The lowest 2 are held at the bulk's places. The best arrangements from annealing with the learned potential PET-MAD-S were at most 0.01 eV lower in DFT. It keeps the lattice constants of r²SCAN+rVV10, and was relaxed again in each layer's own cell.", "caveat": "In r²SCAN+rVV10 this slab is slightly lower with weak magnetic moments, which may be an artefact of the functional. The values here are with no spin.", "known_error": "The values are for the face as it was prepared, unless a doubt says otherwise. "}, "molecule": {"formula": "C₈H₁₉N", "smiles": "NCCCCCCCC", "R": "octyl"}, "equation": "R–NH₂ → RNH₂*", "notation": "* marks what is on the face, and a negative energy is downhill from the clean face and the gas. A tilt is from the face's normal, and the thickness runs from the clean face's highest atom to each molecule's highest, both other than H, and is averaged over the cell's molecules. The change of work function is that of the vacuum level over the face, against that under the slab.", "layers": [{"molecules_per_nm²": 5.54, "area_per_molecule_Å²": 18.0, "molecules_in_the_cell": 1, "k_points": "10×10", "energy_of_the_equation_per_molecule_eV": {"rev-vdW-DF2": -1.63, "r²SCAN+rVV10": -1.72, "optB88-vdW": -1.92, "BEEF-vdW": -1.07}, "energy_per_area_in_rev-vdW-DF2_eV_per_nm²": -9.0, "change_of_work_function_eV": {"rev-vdW-DF2": -2.54, "r²SCAN+rVV10": -2.54, "optB88-vdW": -2.52}, "work_function_of_the_clean_slab_eV": {"rev-vdW-DF2": 4.14, "r²SCAN+rVV10": 3.81, "optB88-vdW": 4.15, "BEEF-vdW": 4.06}, "tilt_of_each_tail_degrees": [22], "thickness_Å": 11.4, "gauche_bonds_within_the_cell's_tails": 0, "each_molecule's_bonds_to_the_face_Å": ["N–Mo 2.30"], "packings_relaxed_with_the_potential": 67, "DFT's_other_packings_above_it_eV_per_molecule": [0.0, 0.04]}, {"molecules_per_nm²": 3.69, "area_per_molecule_Å²": 27.1, "molecules_in_the_cell": 2, "k_points": "5×7", "energy_of_the_equation_per_molecule_eV": {"rev-vdW-DF2": -1.74, "r²SCAN+rVV10": -1.85, "optB88-vdW": -2.02, "BEEF-vdW": -1.17}, "energy_per_area_in_rev-vdW-DF2_eV_per_nm²": -6.4, "change_of_work_function_eV": {"rev-vdW-DF2": -2.13, "r²SCAN+rVV10": -2.12, "optB88-vdW": -2.13}, "work_function_of_the_clean_slab_eV": {"rev-vdW-DF2": 4.13, "r²SCAN+rVV10": 3.8, "optB88-vdW": 4.15, "BEEF-vdW": 4.06}, "tilt_of_each_tail_degrees": [51, 55], "thickness_Å": 8.2, "gauche_bonds_within_the_cell's_tails": 0, "each_molecule's_bonds_to_the_face_Å": ["N–Mo 2.30", "N–Mo 2.27"], "packings_relaxed_with_the_potential": 80, "DFT's_other_packings_above_it_eV_per_molecule": [0.02, 0.05]}], "between_the_densities": {"molecules_per_nm²_with_the_lowest_energy_per_molecule": {"rev-vdW-DF2": 3.69, "r²SCAN+rVV10": 3.69, "optB88-vdW": 3.69, "BEEF-vdW": 3.69}, "one_density_is_within_0.05_eV_of_the_lowest_in_every_method": true, "energy_of_each_added_molecule_eV": {"from 3.69 to 5.54 per nm²": {"rev-vdW-DF2": -1.4, "r²SCAN+rVV10": -1.5, "optB88-vdW": -1.7}}, "note": "An added molecule's energy is a small difference between two layers, which magnifies their errors several times."}, "structure_of_one_layer": {"molecules_per_nm²": 5.54, "cell_Å": [[3.004, -3.004, 0.0], [3.004, 3.004, 0.0], [0.0, 0.0, 36.0]], "atoms_Å": ["Mo 3.00 0.00 1.00 held", "N 1.50 -1.50 1.11 held", "Mo 0.00 0.00 1.22 held", "Mo 1.50 1.50 2.97 held", "N 3.00 0.00 3.09 held", "Mo 1.50 -1.50 3.20 held", "Mo 3.00 -3.00 5.17", "N 1.50 1.50 5.05", "Mo 3.00 0.00 5.32", "Mo 1.48 -1.50 6.98", "N 0.00 0.02 7.31", "Mo 1.51 1.51 7.13", "N 1.18 1.83 9.38", "C 1.39 0.83 10.44", "C 0.60 1.14 11.72", "C 0.79 0.11 12.83", "C -0.07 0.40 14.06", "C 0.12 -0.60 15.21", "C -0.76 -0.32 16.43", "C -0.52 -1.29 17.58", "C -1.42 -1.04 18.80", "H 0.18 2.05 9.29", "H 1.65 2.72 9.59", "H 2.47 0.79 10.65", "H 1.10 -0.16 10.03", "H 0.88 2.14 12.09", "H -0.48 1.20 11.45", "H 1.85 0.07 13.13", "H 0.54 -0.90 12.45", "H 0.15 1.42 14.43", "H -1.14 0.41 13.77", "H -0.08 -1.62 14.84", "H 1.19 -0.59 15.51", "H -1.82 -0.35 16.13", "H -0.58 0.72 16.77", "H 0.54 -1.23 17.89", "H -0.67 -2.32 17.22", "H -2.48 -1.13 18.53", "H -1.26 -0.03 19.21", "H -1.21 -1.76 19.60"]}, "run_times": ["rev-vdW-DF2 relaxation of a molecule in VASP, with the learned potential PET-MAD-S choosing the steps, 2 runs (28 atoms): 209 to 240 s each on 32 vCPUs (AMD EPYC, Intel Xeon).", "single points of a molecule in VASP, in rev-vdW-DF2, optB88-vdW, BEEF-vdW (28 atoms): 288 s on 32 vCPUs (AMD EPYC).", "single points of a molecule in VASP, in r²SCAN+rVV10 (28 atoms): 267 s on 32 vCPUs (AMD EPYC).", "search over packings with the learned potential PET-MAD-S and D3 (40 atoms): 179 s on 16 vCPUs (AMD EPYC).", "rev-vdW-DF2 relaxation in VASP, with the learned potential PET-MAD-S choosing the steps, 7 runs (12 to 40 atoms): 596 to 2,923 s each on 16 vCPUs (AMD EPYC).", "single points in VASP, in rev-vdW-DF2, optB88-vdW, BEEF-vdW, 3 runs (12 to 40 atoms): 714 to 4,224 s each on 16 vCPUs (AMD EPYC).", "single points in VASP, in r²SCAN+rVV10, 4 runs (12 to 92 atoms): 1,712 to 5,450 s each on 32 vCPUs (AMD EPYC, Intel Xeon).", "single points in VASP, in rev-vdW-DF2, with spin (40 atoms): 671 s on 16 vCPUs (Intel Xeon).", "search over packings with the learned potential PET-MAD-S and D3 (92 atoms): 462 s on 32 vCPUs (Intel Xeon).", "rev-vdW-DF2 relaxation in VASP, with the learned potential PET-MAD-S choosing the steps, 3 runs (92 atoms): 3,122 to 5,990 s each on 32 vCPUs (AMD EPYC, Intel Xeon).", "single points in VASP, in rev-vdW-DF2, optB88-vdW, BEEF-vdW (92 atoms): 4,999 s on 32 vCPUs (AMD EPYC).", "single points in VASP, in rev-vdW-DF2, with spin (92 atoms): 1,576 s on 32 vCPUs (AMD EPYC)."]}